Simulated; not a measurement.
{"formula": "WRh5Pt2", "space_group": "I4/mmm", "property": "Bader charges", "method": {"name": "r²SCAN, with Bader's analysis of the density", "program": "our DFT code", "known_error": "In our tests on over 100 crystals, our DFT code's and VASP's mean charges of an element differed by 0.01 e in the median, and by about 0.3 e at most, in perchlorates, where our DFT code's match a calculation with all the electrons."}, "notes": ["Sites are numbered by element in the order of the structure's list, and are given only where an element's atoms differ by 0.05 e or more.", "A Bader charge is not an oxidation state: in a salt it's usually smaller, and in an alloy it also counts how the atoms share the space.", "Our own script averages the atoms' charges, and gives any maximum of the density on a bond between two like atoms of a non-metal or metalloid to those atoms.", "Electrons between the atoms, as in an electride, count as an atom's unless the density has a maximum there.", "The values leave out spin–orbit coupling."], "structure": {"cell": {"a": 3.848, "c": 15.469}, "sites": [["W", "2a", 0, 0, 0], ["Rh", "2b", 0, 0, 0.5], ["Rh", "8g", 0, 0.5, 0.1188], ["Pt", "4e", 0, 0, 0.2545]], "relaxed_in": "r²SCAN", "starting_structure": "a guess, made by putting other elements into another crystal's structure, and relaxing or resizing it with learned potentials"}, "values": {"mean_charges_e": {"W": 1.21, "Rh": -0.14, "Pt": -0.25}, "charges_of_unlike_sites_e": {"Rh1": -0.27, "Rh2": -0.11}, "mean_basin_volumes_Å3": {"W": 12.6, "Rh": 13.9, "Pt": 16.2}}, "ground_state": {"method": "r²SCAN", "program": "our DFT code", "energy_above_hull_meV_per_atom": 0, "magnetic_order": "none"}, "run_times": {"this_property": ["Our DFT code, r²SCAN single point with Bader charges (8 atoms, 800 k-points): 24 s on 4 vCPUs (AMD EPYC)."]}}